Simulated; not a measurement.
{"formula": "Gd3VO7", "space_group": "C222_1", "property": "magnetic ordering temperature, exchange couplings and magnons", "method": {"name": "r²SCAN fit to collinear orders' energies, with a classical Monte Carlo", "program": "The DFT code and UppASD 6.0.2", "known_error": "Our tests had too few crystals with such spins to give its error."}, "notes": ["These values belong to the calculated collinear order, which may well not be the real one, and another order would have others.", "The couplings are from the energies of collinear orders, with the relaxed crystal held. 24 runs were made, in cells of up to 44 atoms. The k-meshes have 18 to 36 points.", "The model leaves out anisotropy, which can hold a collinear order against a small gain.", "The Curie–Weiss temperature is much rougher than an ordering temperature, and can have the wrong sign where couplings compete.", "A coupling's neighbours are the number of such pairs that an atom of its first site has, on average.", "With the same couplings, quantum spins S would have mean-field and Curie–Weiss temperatures (S + 1)/S times as large as these classical ones.", "The model leaves out the spins' dipolar energy, which matters where they order at a few kelvin.", "An element's sites are numbered as they come in the structure.", "The remaining notes are on the crystal's structure and ground state.", "The gap in r²SCAN is typically 20 to 30% too narrow, by our tests.", "r²SCAN can choose the wrong magnetic order, or give one to a crystal that really has none."], "caution": "Some of these results are doubtful; see the notes after them.", "values": {"neel_temperature_K": null, "mean_field_temperature_K": null, "curie_weiss_temperature_K": -19, "model_keeps_the_order": false, "magnon_bandwidth_meV": null, "mean_spins_with_what_they_induce_μB": {"Gd1": 7.0, "Gd2": 7.0}, "chief_couplings": [{"pair": "Gd1–Gd2", "distance_Å": 3.48, "neighbours": 2, "spins": "parallel", "J_meV": -0.84}, {"pair": "Gd1–Gd2", "distance_Å": 3.6, "neighbours": 2, "spins": "opposed", "J_meV": -0.96}, {"pair": "Gd1–Gd2", "distance_Å": 3.81, "neighbours": 2, "spins": "opposed", "J_meV": -0.24}, {"pair": "Gd1–Gd2", "distance_Å": 4.04, "neighbours": 2, "spins": "parallel", "J_meV": -0.17}, {"pair": "Gd2–Gd2", "distance_Å": 3.5, "neighbours": 1, "spins": "opposed", "J_meV": -0.54}, {"pair": "Gd2–Gd2", "distance_Å": 3.71, "neighbours": 2, "spins": "opposed", "J_meV": -0.6}, {"pair": "Gd2–Gd2", "distance_Å": 4.09, "neighbours": 1, "spins": "opposed", "J_meV": 0.08}, {"pair": "Gd2–Gd2", "distance_Å": 5.23, "neighbours": 2, "spins": "opposed", "J_meV": -0.04}, {"pair": "Gd2–Gd2", "distance_Å": 5.43, "neighbours": 2, "spins": "parallel", "J_meV": -0.03}, {"pair": "Gd1–Gd1", "distance_Å": 3.75, "neighbours": 2, "spins": "opposed", "J_meV": -1.02}]}, "structure": {"cell": {"a": 7.574, "b": 10.435, "c": 7.337}, "sites": [["Gd", "4a", 0.0502, 0, 0], ["Gd", "8c", 0.2306, 0.2726, 0.7631], ["V", "4a", 0.5086, 0, 0], ["O", "4b", 0, 0.1296, 0.25], ["O", "4b", 0, 0.556, 0.25], ["O", "4b", 0, 0.8604, 0.25], ["O", "8c", 0.1612, 0.3776, 0.0475], ["O", "8c", 0.1961, 0.3777, 0.4795]], "relaxed_in": "r²SCAN", "starting_structure": "a guess, made by putting other elements into another crystal's structure, and relaxing or resizing it with learned potentials"}, "ground_state": {"method": "r²SCAN", "program": "dft", "energy_above_hull_meV_per_atom": 75, "magnetic_order": "antiferromagnetic", "kind_of_order_is_decided_in_this_method": false}, "notes_on_the_results": {"notes": ["They are fitted to E = −Σ J e·e over pairs of unit vectors, so a positive J favours parallel spins. There are 16 couplings, out to 6.4 Å, which take in those of longer bonds. Of the couplings, 6 are too small to tell from none, and taken as none. The fit misses the energies by 0.02 meV per spin, where those energies span 3.4 meV per spin. With only 7 of the couplings it misses by 0.04, so the others may be standing in for something else, and the results are rough.", "All of one atom's couplings add up to: Gd1 +2.42, Gd2 +1.89 meV. In such a sum each counts as positive where it favours this order. In the model, parallel spins lie 3.4 meV per spin above this order, with the structure held.", "Cooled in UppASD, the model ends in a spiral or canted state, 0.18 meV per spin below this order. That gain is 14.8% of the cooled state's energy. In that state the Gd1–Gd2 pairs at 3.48 Å that are parallel in this order have a mean cosine of −0.33, and the Gd2–Gd2 pairs at 3.71 Å that are opposed in this order have a mean cosine of −0.23.", "In a classical Monte Carlo (UppASD) the cooled state orders at 3.3 K, against 12 K in mean field. Since that state isn't the collinear order that was calculated, neither of its temperatures is given as a value.", "The remaining notes are on the crystal's structure and ground state.", "Learned potentials relaxed some other structures of this formula and put them higher, and DFT didn't calculate them, so one may still be lower.", "The magnetic order is undecided, since the lowest states are too close to rank with confidence.", "The gap depends on the order: in r²SCAN and on the same k-points, another state, with a net moment of 7.0 μB per formula unit, has a gap that is 0.13 eV narrower."]}, "run_times": {"this_property": ["r²SCAN single point, 6 runs (22 atoms, 36 k-points, spin-polarised): 44 to 51 s each on 4 vCPUs (AMD EPYC), summing to 4.8 min.", "r²SCAN single point, 18 runs (spin-polarised): from 24 s (22 atoms, 36 k-points) to 58 s (44 atoms, 3×3×3 k-mesh) on 16 vCPUs (AMD EPYC), summing to 12 min.", "UppASD, classical Heisenberg Monte Carlo temperature scan with the model's ground state (6 spins and 34 couplings per cell, supercells of some thousands of spins): 28 s on 16 vCPUs (AMD EPYC).", "Together these used 3.6 vCPU-hours."]}}